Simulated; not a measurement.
{"formula": "Sc4AgP", "space_group": "F-43m", "property": "orbital make-up of the electronic states", "method": {"name": "r²SCAN, with Löwdin's projections of the states", "program": "our DFT code", "known_error": "In our tests on 61 crystals, our DFT code and VASP agreed within 0.05 eV on a centre and 1 point on a share nine times in ten, but another choice of orbitals often changes a share by 10 to 60% of itself, and typically moves a centre by 0.1 eV, or by 0.3 for an early metal's d and 0.7 for a metal's p."}, "notes": ["Our DFT code projects the states on free atoms' orbitals, made orthogonal by Löwdin's method, and our own script averages over energy, so counts and shares are approximate.", "A shell's centre is the mean energy of the middle 80% of its filled states, over all its element's atoms, and its marks are the means around their 10% and 90% points. Its count includes its share of the bonds, so a formally empty shell has one too.", "Energies are from the Fermi level, and states are counted down to −12 eV, or −17 for Sc 3d and P 3p. A shell may have gaps between its marks, so its centre is a mean and needn't be a level. Weight in a distant band can pull a mark far out, and the centre too.", "Densities of states are of both spins, and are converged to about 5%, except beside narrow peaks and in dips. Those at the Fermi level are averaged over about 0.1 eV, so beside a steep edge they take in its tail.", "The rest of the states lies in shells that aren't named, such as most elements' outer s, or in no orbital, as between the atoms. Most metals' empty p shells aren't projected on, so their neighbours' counts and shares take in part of that weight.", "The d shell of Sc is wide enough to take in part of the neighbours' states, so its weight in the filled states and at the Fermi level can be too high."], "caution": "The crystal's structure or ground state is in some doubt; see the notes after the results.", "values": {"filled_shells": {"Sc 3d": {"electrons_per_atom": 1.9, "centre_eV": -1.55, "lower_mark_eV": -4.8, "upper_mark_eV": -0.2}, "Ag 4d": {"electrons_per_atom": 9.7, "centre_eV": -5.17, "lower_mark_eV": -5.7, "upper_mark_eV": -4.6}, "P 3p": {"electrons_per_atom": 4.1, "centre_eV": -3.86, "lower_mark_eV": -5.1, "upper_mark_eV": -2.5}}, "states_at_the_fermi_level_per_eV_per_atom": 0.87, "mean_states_per_eV_per_atom_in_ranges_from_the_fermi_level": {"−1.5 to 0 eV": 0.72, "−0.3 to 0 eV": 0.89, "0 to 0.3 eV": 0.87, "0 to 1.5 eV": 1.19}, "shares_at_the_fermi_level_percent": {"Sc 3d": 81, "Ag 4d": 2, "P 3p": 1, "the rest": 16}, "states_at_the_fermi_level_per_eV_per_atom_of_its_element": {"Sc 3d": 1.05, "Ag 4d": 0.085, "P 3p": 0.074}}, "structure": {"cell": {"a": 12.515}, "sites": [["Sc", "16e", 0.109, 0.109, 0.109], ["Sc", "24f", 0.3151, 0, 0], ["Sc", "24g", 0.5624, 0.25, 0.25], ["Ag", "16e", 0.3346, 0.3346, 0.3346], ["P", "16e", 0.8952, 0.8952, 0.8952]], "relaxed_in": "r²SCAN", "starting_structure": "a guess, made by putting other elements into another crystal's structure, and relaxing or resizing it with learned potentials"}, "ground_state": {"method": "r²SCAN", "program": "our DFT code", "energy_above_hull_meV_per_atom": 22, "magnetic_order": "ferromagnetic", "kind_of_order_is_decided_in_this_method": false}, "notes_on_the_results": {"notes": ["Within 1.5 eV of the Fermi level the density of states, per eV and atom and averaged over about 0.1 eV, is highest (1.59) at +0.65 eV. Within 1.5 eV of the Fermi level it is lowest (0.53) at −0.45 eV.", "The remaining notes are on the crystal's structure and ground state.", "The magnetic order is undecided, since the lowest states are too close to rank with confidence. DFT often gives a metal weak moments that the real one lacks, so this one's may not be real."]}, "run_times": {"this_property": ["Our DFT code, r²SCAN single point with density of states (24 atoms, 5×5×5 k-mesh, 9×9×9 k-mesh for the density of states, spin-polarised): 85 s on 16 vCPUs (AMD EPYC)."]}}